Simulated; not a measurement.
{"material": "P6₃/mmc MoS₂(0001) on Fd-3m MgAl₂O₄(111)", "family": "junctions of semiconductors and insulators", "design": {"substrate": "MgAl2O4", "film": "MoS2", "fit": 1}, "method": "One abrupt interface between two stoichiometric slabs in vacuum, at 0 K, with the film strained to the substrate. Indices are on the axes of each space group's standard setting. Each crystal was relaxed beforehand in r²SCAN+rVV10 in VASP. The learned potential PET-MAD ranked its faces and endings, and with D3 chose the arrangement, and but for magnetic metals and some other magnets set the film's thinning and inner displacements and each slab's far face, which DFT holds as they are. r²SCAN+rVV10 in our DFT code (PAW, 480 eV, dipole correction) relaxed up to 6 Å on each side of the interface, and the same atoms of each slab alone, for up to three pairs of endings. The values are those of the pair with the highest work of separation less the cost of its two cuts, which is the potential's less what the bare slabs gain in DFT. Band edges are those of the unstrained bulk crystals in HSE06, plus any spin–orbit shift from r²SCAN in VASP, lined up by the atoms' potentials in each slab's middle, and followed to the interface along any field there.", "check_against_measurements": {"summary": "The valence offsets were compared with published measurements on 103 pairs, whatever face was measured, and the conduction offsets on 40, many of them derived from measured gaps. They were 0.91 and 0.93 eV off (root mean square). Half of the valence offsets were within 0.38 eV, but 19 missed by over 1 eV, and the worst by 3.9 eV. Sorted afterwards, those with a face that is said to be made neutral by a partly filled plane, or with a warning of a field, did no better than predicting no change, and those with a gap of over 6 eV were about 1.2 eV off. The work and the dipole are unchecked. About a fifth of the library was added after this comparison: most of its magnets, ordered alloys and semimetals, every crystal of over 24 atoms, and those with Pr, Nd or a noble gas.", "properties": {"valence offset": {"bar": "missed, with a mean error in a change of 0.92 eV, against a bar of 0.35 and 1.76 for predicting no change", "least_change_taken_as_resolved": "0.95 eV"}, "conduction offset": {"bar": "missed, with a mean error in a change of 0.70 eV, against a bar of 0.35 and 1.42 for predicting no change", "least_change_taken_as_resolved": "0.95 eV"}}}, "known_limit": "Our DFT code often warns that a k-mesh, which is shifted off Γ, lacks the crystal's symmetry. For 107 bulk crystals with that warning, the HSE06 gaps were within 0.1 eV of VASP's. Its effect on the slabs is untested.", "warnings": ["Nothing tests how far the two crystals would react in time, or whether this interface could be grown. Other faces, endings or oxygen contents can give very different values."], "caution": "Some of these results are doubtful; see the notes after them.", "substrate": {"formula": "MgAl2O4", "space_group": "Fd-3m", "lattice_lengths_A": [8.062, 8.062, 8.062], "face": "(111)", "cells_in_the_ending": 2, "outer_planes_before_relaxing": "Al, Mg₂ at 0.6 Å, O₈ at 1.3 Å, Al₆ at 2.3 Å", "on_the_relaxed_bare_face": "each element's outermost atom lies at a depth of 0.0 Å for Al, 0.3 Å for Mg and 0.6 Å for O", "hse06_gap_eV": 7.27, "r2scan_rvv10_gap_without_spin_orbit_coupling_eV": 6.22, "spin_orbit_coupling_included": false, "bare_ionisation_energy_eV": 5.28, "bare_electron_affinity_eV": -1.99}, "film": {"formula": "MoS2", "space_group": "P6_3/mmc", "lattice_lengths_A": [3.175, 3.175, 12.402], "face": "(0001)", "cells_in_the_ending": 1, "outer_planes_before_relaxing": "S, Mo at 1.6 Å", "on_the_relaxed_bare_face": "each element's outermost atom lies at a depth of 0.0 Å for S and 1.5 Å for Mo", "note": "The lattice lengths are the unstrained crystal's, and the bare levels the strained film's.", "hse06_gap_eV": 1.45, "r2scan_rvv10_gap_without_spin_orbit_coupling_eV": 1.01, "spin_orbit_coupling_included": true, "bare_ionisation_energy_eV": 5.91, "bare_electron_affinity_eV": 4.46}, "fit": "6 cells of MoS₂(0001) on 2 of MgAl₂O₄(111), with [1-100] along [1-10], in 56.3 Å² and 184 atoms; the film is strained by +3.7% and +3.7% in the plane and −1.5% along its normal", "values": {"valence_offset_eV": 0.42, "conduction_offset_eV": -5.41, "work_of_separation_J_per_m2": 0.86, "shortest_distance_across_A": 2.31, "interface_dipole_eV": 1.04, "alignment": "straddling (type I), with the lower conduction edge in MoS₂ and the higher valence edge in MoS₂"}, "standard_errors": {}, "definitions": {"valence_offset_eV": "The film's valence edge less the substrate's.", "conduction_offset_eV": "The film's conduction edge less the substrate's.", "work_of_separation_J_per_m2": "The energy to part the interface into two relaxed slabs, with the film still strained.", "shortest_distance_across_A": "The shortest distance between an atom of the substrate and one of the film.", "interface_dipole_eV": "How far joining raises the film's levels against the substrate's, from where a common vacuum level puts them."}, "search": ["the learned potential PET-MAD, with D3's dispersion, relaxed 32 placings, and has a work of separation of 1.06 J/m² for this one", "MgAl₂O₄(111) is made neutral by a partly filled outer plane, and ends, before relaxing and in 2 cells of its face, in Al, Mg₂ at 0.6 Å, O₈ at 1.3 Å, Al₆ at 2.3 Å", "MoS₂ ends, before relaxing and in one cell of its face, in S, Mo at 1.6 Å"], "other_endings": [], "bonding": "shortest distance across 2.31 Å (S–Al, the film's atom first); contacts within 1.17 times their covalent radii and 0.7 Å of both atoms' shortest: S–Al 1.8 per nm² at 2.31 Å, S–Mg 3.6 per nm² at 2.62–2.65 Å", "structure": {"cell_A": [[-2.85, 4.937, 0.0], [-8.551, -4.937, 0.0], [0.0, 0.0, 56.0]], "symbols": "Al Mg Mg O O O O O O O O Al Al Al Al Al Al O O O O O O O O Mg Mg Al Al Mg Mg O O O O O O O O Al Al Al Al Al Al O O O O O O O O Mg Mg Al Al Mg Mg O O O O O O O O Al Al Al Al Al Al O O O O O O O O Mg Mg Al Al Mg Mg O O O O O O O O Al Al Al Al Al Al O O O O O O O O Mg Mg Al S Mo S S Mo S S Mo S S Mo S S Mo S S Mo S S Mo S S Mo S S Mo S S Mo S S Mo S S Mo S S Mo S S Mo S S Mo S S Mo S S Mo S S Mo S S Mo S S Mo S S Mo S S Mo S S Mo S S Mo S", "substrate_atoms": 112, "positions_from_the_learned_potential_A": [[-5.71, 3.28, 7.17], [-8.65, 1.59, 7.55], [-2.75, 1.71, 7.62], [-7.18, -2.41, 8.25], [-4.18, -2.41, 7.97], [-8.53, -0.07, 8.25], [-4.41, 2.51, 7.96], [-9.87, -2.41, 8.29], [-2.88, -0.14, 7.95], [-2.87, 4.93, 8.28], [-5.69, 0.01, 8.28], [-4.37, -0.79, 9.25], [-4.16, 4.18, 9.28], [-5.72, 1.55, 9.26], [-9.93, -0.8, 9.15], [-7.17, -0.85, 9.12], [-8.51, -3.26, 9.15], [-2.85, -1.64, 10.04], [-8.52, -1.63, 10.23], [-6.94, 0.78, 10.39], [-7.32, -4.22, 10.38], [-5.65, -1.46, 10.39], [-1.31, 0.7, 10.38], [-4.38, 0.76, 10.33], [-2.9, 3.45, 10.38], [-8.59, 1.62, 10.96], [-2.81, 1.67, 11.01], [-8.54, -4.93, 11.56], [-5.72, -0.01, 11.58], [-5.7, 3.29, 12.07], [-8.55, -1.65, 12.12], [-4.43, -0.73, 12.8], [-1.27, -0.73, 12.8], [-5.7, 1.47, 12.8], [-10.13, -0.73, 12.8], [-6.97, -0.73, 12.8], [-8.55, -3.47, 12.8], [-5.7, -3.29, 12.93], [-2.85, 1.65, 12.93], [-1.43, 0.82, 13.9], [-7.13, -4.11, 13.9], [-2.85, 3.29, 13.9], [-7.13, 0.82, 13.9], [-4.28, 0.82, 13.9], [-5.7, -1.65, 13.9], [-0.0, -0.0, 14.88], [-5.7, -0.0, 14.88], [-4.12, 2.38, 15.0], [-4.43, -2.56, 15.0], [-2.85, 0.18, 15.0], [-6.97, -2.56, 15.0], [-1.58, 2.38, 15.0], [-8.55, 0.18, 15.0], [-2.85, -1.65, 15.65], [-8.55, -1.65, 15.65], [-5.7, -3.29, 16.23], [-2.85, 1.65, 16.23], [-0.0, -0.0, 16.81], [-5.7, -0.0, 16.81], [-1.58, 0.91, 17.45], [-6.97, -4.03, 17.45], [-2.85, 3.11, 17.45], [-7.28, 0.91, 17.45], [-4.12, 0.91, 17.45], [-5.7, -1.82, 17.45], [-2.85, -1.65, 17.58], [-8.55, -1.65, 17.58], [-7.13, -2.47, 18.56], [-4.28, -2.47, 18.56], [-8.55, 0.0, 18.56], [-4.28, 2.47, 18.56], [-1.43, 2.47, 18.56], [-2.85, -0.0, 18.56], [-5.7, -3.29, 19.53], [-2.85, 1.65, 19.53], [-9.82, -0.91, 19.66], [-1.58, -0.91, 19.66], [-8.55, -3.11, 19.66], [-4.12, -0.91, 19.66], [-7.28, -0.91, 19.66], [-5.7, 1.82, 19.66], [-11.4, 0.0, 20.36], [-5.7, -0.0, 20.38], [-2.83, -1.64, 20.89], [-8.56, -1.65, 20.91], [-8.59, 1.62, 21.47], [-2.81, 1.67, 21.52], [-7.25, -2.35, 22.07], [-7.01, 2.54, 22.11], [-8.51, -0.17, 22.07], [-4.46, 2.52, 22.07], [-9.79, -2.36, 22.09], [-2.9, -0.18, 22.07], [-2.87, 4.92, 22.25], [-5.7, 0.0, 22.36], [-4.2, -0.85, 23.19], [-4.24, 4.13, 23.35], [-5.69, 1.73, 23.2], [-10.01, -0.83, 23.33], [-7.22, -0.88, 23.18], [-8.58, -3.32, 23.33], [-2.87, -1.66, 24.17], [-8.53, -1.63, 24.18], [-6.99, 0.77, 24.43], [-7.21, -4.16, 24.19], [-5.68, -1.5, 24.43], [-1.36, 0.76, 24.23], [-4.4, 0.76, 24.42], [-2.86, 3.37, 24.23], [-5.78, -3.33, 24.9], [-2.78, 1.68, 24.91], [-5.7, 0.0, 25.27], [-9.49, -0.01, 48.83], [-8.54, 1.63, 47.31], [-9.49, -0.01, 45.78], [-8.55, 1.63, 42.75], [-9.5, -0.01, 41.22], [-8.55, 1.63, 39.7], [-9.5, -0.01, 36.64], [-8.55, 1.63, 35.11], [-9.5, -0.01, 33.59], [-8.56, 1.64, 30.58], [-9.51, -0.04, 29.07], [-8.57, 1.62, 27.57], [-3.79, 3.28, 48.83], [-2.84, 4.93, 47.31], [-3.79, 3.28, 45.78], [-2.85, 4.92, 42.75], [-3.8, 3.28, 41.22], [-2.85, 4.92, 39.7], [-3.8, 3.28, 36.64], [-2.85, 4.93, 35.11], [-3.8, 3.28, 33.59], [-2.85, 4.92, 30.61], [-3.81, 3.3, 29.07], [-2.85, 4.92, 27.53], [-0.94, 1.63, 48.83], [-8.54, -1.66, 47.31], [-9.49, -3.3, 45.78], [-8.55, -1.66, 42.75], [-0.95, 1.63, 41.22], [-8.55, -1.66, 39.7], [-0.95, 1.63, 36.64], [-8.55, -1.66, 35.11], [-0.94, 1.63, 33.59], [-8.55, -1.66, 30.61], [-9.47, -3.31, 29.07], [-8.57, -1.67, 27.53], [-6.64, 1.63, 48.83], [-5.69, 3.28, 47.31], [-6.64, 1.64, 45.78], [-5.7, 3.28, 42.75], [-6.65, 1.63, 41.22], [-5.7, 3.28, 39.7], [-6.65, 1.63, 36.64], [-5.7, 3.28, 35.11], [-6.65, 1.63, 33.59], [-5.7, 3.29, 30.61], [-6.65, 1.68, 29.07], [-5.68, 3.29, 27.53], [-3.79, -0.01, 48.83], [-2.84, 1.63, 47.31], [-3.79, -0.01, 45.78], [-2.85, 1.63, 42.75], [-3.8, -0.01, 41.22], [-2.85, 1.63, 39.7], [-3.8, -0.01, 36.64], [-2.85, 1.63, 35.11], [-3.8, -0.01, 33.59], [-2.84, 1.63, 30.59], [-3.76, -0.03, 29.07], [-2.83, 1.64, 27.58], [-6.64, -1.66, 48.83], [-5.69, -0.01, 47.31], [-6.64, -1.66, 45.78], [-5.7, -0.02, 42.75], [-6.65, -1.66, 41.22], [-5.7, -0.01, 39.7], [-6.65, -1.66, 36.64], [-5.7, -0.01, 35.11], [-6.65, -1.66, 33.59], [-5.71, -0.0, 30.56], [-6.7, -1.68, 29.06], [-5.7, -0.01, 27.6]], "relaxed_positions_A": [[-5.71, 3.28, 7.17], [-8.65, 1.59, 7.55], [-2.75, 1.71, 7.62], [-7.18, -2.41, 8.25], [-4.18, -2.41, 7.97], [-8.53, -0.07, 8.25], [-4.41, 2.51, 7.96], [-9.87, -2.41, 8.29], [-2.88, -0.14, 7.95], [-2.87, 4.93, 8.28], [-5.69, 0.01, 8.28], [-4.37, -0.79, 9.25], [-4.16, 4.18, 9.28], [-5.72, 1.55, 9.26], [-9.93, -0.8, 9.15], [-7.17, -0.85, 9.12], [-8.51, -3.26, 9.15], [-2.85, -1.64, 10.04], [-8.52, -1.63, 10.23], [-6.94, 0.78, 10.39], [-7.32, -4.22, 10.38], [-5.65, -1.46, 10.39], [-1.31, 0.7, 10.38], [-4.38, 0.76, 10.33], [-2.9, 3.45, 10.38], [-8.59, 1.62, 10.96], [-2.81, 1.67, 11.01], [-8.54, -4.93, 11.56], [-5.72, -0.01, 11.58], [-5.7, 3.29, 12.07], [-8.55, -1.65, 12.12], [-4.43, -0.73, 12.8], [-1.27, -0.73, 12.8], [-5.7, 1.47, 12.8], [-10.13, -0.73, 12.8], [-6.97, -0.73, 12.8], [-8.55, -3.47, 12.8], [-5.7, -3.29, 12.93], [-2.85, 1.65, 12.93], [-1.43, 0.82, 13.9], [-7.13, -4.11, 13.9], [-2.85, 3.29, 13.9], [-7.13, 0.82, 13.9], [-4.28, 0.82, 13.9], [-5.7, -1.65, 13.9], [0.0, 0.0, 14.88], [-5.7, 0.0, 14.88], [-4.12, 2.38, 15.0], [-4.43, -2.56, 15.0], [-2.85, 0.18, 15.0], [-6.97, -2.56, 15.0], [-1.58, 2.38, 15.0], [-8.55, 0.18, 15.0], [-2.85, -1.65, 15.65], [-8.55, -1.65, 15.65], [-5.7, -3.29, 16.23], [-2.85, 1.65, 16.23], [0.0, 0.0, 16.81], [-5.7, 0.0, 16.81], [-1.58, 0.91, 17.45], [-6.97, -4.03, 17.45], [-2.85, 3.11, 17.45], [-7.28, 0.91, 17.45], [-4.12, 0.91, 17.45], [-5.7, -1.82, 17.45], [-2.85, -1.65, 17.58], [-8.55, -1.65, 17.58], [-7.13, -2.47, 18.56], [-4.28, -2.47, 18.56], [-8.55, 0.0, 18.56], [-4.28, 2.47, 18.56], [-1.43, 2.47, 18.56], [-2.85, 0.0, 18.56], [-5.7, -3.29, 19.53], [-2.85, 1.65, 19.53], [-9.82, -0.91, 19.66], [-1.58, -0.91, 19.66], [-8.55, -3.11, 19.66], [-4.12, -0.91, 19.66], [-7.28, -0.91, 19.66], [-5.7, 1.82, 19.66], [-11.4, 0.0, 20.33], [-5.7, -0.0, 20.35], [-2.83, -1.64, 20.87], [-8.57, -1.65, 20.89], [-8.58, 1.63, 21.45], [-2.82, 1.67, 21.48], [-7.26, -2.36, 22.1], [-7.01, 2.54, 22.12], [-8.52, -0.17, 22.1], [-4.44, 2.53, 22.09], [-9.8, -2.37, 22.11], [-2.88, -0.18, 22.09], [-2.86, 4.93, 22.25], [-5.7, 0.0, 22.36], [-4.2, -0.85, 23.19], [-4.25, 4.13, 23.31], [-5.69, 1.73, 23.19], [-10.0, -0.83, 23.31], [-7.21, -0.87, 23.18], [-8.57, -3.31, 23.31], [-2.87, -1.66, 24.18], [-8.53, -1.63, 24.2], [-6.99, 0.76, 24.43], [-7.23, -4.17, 24.22], [-5.68, -1.5, 24.43], [-1.35, 0.76, 24.24], [-4.39, 0.76, 24.43], [-2.86, 3.39, 24.24], [-5.77, -3.33, 24.88], [-2.79, 1.68, 24.91], [-5.69, 0.0, 25.25], [-9.5, -0.01, 48.86], [-8.55, 1.63, 47.34], [-9.5, -0.01, 45.81], [-8.55, 1.63, 42.78], [-9.5, -0.02, 41.25], [-8.55, 1.63, 39.73], [-9.5, -0.01, 36.67], [-8.55, 1.63, 35.14], [-9.5, -0.01, 33.62], [-8.57, 1.63, 30.53], [-9.51, -0.04, 29.01], [-8.57, 1.63, 27.52], [-3.8, 3.28, 48.86], [-2.85, 4.92, 47.34], [-3.8, 3.28, 45.81], [-2.85, 4.92, 42.78], [-3.8, 3.28, 41.25], [-2.85, 4.92, 39.73], [-3.8, 3.28, 36.67], [-2.85, 4.92, 35.14], [-3.8, 3.28, 33.62], [-2.84, 4.92, 30.53], [-3.8, 3.3, 29.01], [-2.84, 4.92, 27.46], [-0.95, 1.63, 48.86], [-8.55, -1.66, 47.34], [-9.5, -3.3, 45.81], [-8.55, -1.66, 42.78], [-0.95, 1.63, 41.25], [-8.55, -1.66, 39.73], [-0.95, 1.63, 36.67], [-8.55, -1.66, 35.14], [-0.95, 1.63, 33.62], [-8.56, -1.67, 30.54], [-9.47, -3.31, 29.0], [-8.56, -1.67, 27.47], [-6.65, 1.63, 48.86], [-5.7, 3.28, 47.34], [-6.65, 1.63, 45.81], [-5.7, 3.27, 42.78], [-6.65, 1.63, 41.25], [-5.7, 3.28, 39.73], [-6.65, 1.63, 36.67], [-5.7, 3.28, 35.14], [-6.65, 1.63, 33.62], [-5.69, 3.29, 30.55], [-6.65, 1.68, 29.02], [-5.69, 3.29, 27.48], [-3.8, -0.01, 48.86], [-2.85, 1.63, 47.34], [-3.8, -0.01, 45.81], [-2.85, 1.63, 42.78], [-3.8, -0.02, 41.25], [-2.85, 1.63, 39.73], [-3.8, -0.01, 36.67], [-2.85, 1.63, 35.14], [-3.8, -0.01, 33.62], [-2.83, 1.64, 30.52], [-3.76, -0.02, 29.02], [-2.83, 1.64, 27.52], [-6.65, -1.66, 48.86], [-5.7, -0.01, 47.34], [-6.65, -1.66, 45.81], [-5.7, -0.02, 42.78], [-6.65, -1.66, 41.25], [-5.7, -0.01, 39.73], [-6.65, -1.66, 36.67], [-5.7, -0.01, 35.14], [-6.65, -1.66, 33.62], [-5.7, -0.01, 30.51], [-6.7, -1.68, 29.02], [-5.7, -0.0, 27.56]], "largest_force_eV_per_A": 0.021}, "notes_on_the_results": {"warnings": ["Alone, the slab of MgAl₂O₄ carries a field, by which its bare levels were moved 0.40 eV.", "Alone, the slab of MgAl₂O₄ has states deep in its gap, as a face that isn't fully reconstructed does. Its bare levels, the dipole and the work may therefore be far from a real surface's, and so may the line-up where the crystals hardly bond.", "The joined cell has next to no gap in r²SCAN, so the offsets depend on how the states there are filled."]}, "run_times": ["structure search with the learned potential PET-MAD and D3 (184 atoms): 343 s on 16 vCPUs (AMD EPYC).", "r²SCAN+rVV10 potentials and edges of a bulk crystal in our DFT code, 2 runs (6 to 14 atoms): 4 to 5 s each on 16 vCPUs (AMD EPYC, Intel Xeon).", "HSE06 band edges of a bulk crystal in our DFT code, 2 runs (6 to 14 atoms): 6 to 11 s each on 16 vCPUs (AMD EPYC, Intel Xeon).", "r²SCAN+rVV10 relaxation of a slab in our DFT code, 3 runs (72 to 184 atoms): 45 to 677 s each on 16 vCPUs (AMD EPYC).", "r²SCAN+rVV10 single point of a slab in our DFT code, 3 runs (72 to 184 atoms): 23 to 340 s each on 16 vCPUs (AMD EPYC, Intel Xeon)."]}